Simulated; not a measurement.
{"property": "nucleation of a metal on a surface: a small cluster, flat against heaped", "metal": "Re", "atoms": 5, "substrate": "θ-TaN(0001), with a full layer of NH in the places of the next N", "series": ["Re clusters on θ-TaN(0001), with a full layer of NH in the places of the next N, by the number of atoms", "Clusters of 5 atoms on θ-TaN(0001), with a full layer of NH in the places of the next N, by the metal", "Clusters of 5 Re atoms, by the substrate"], "slab": "The slab was cut from the bulk crystal, with 7 atomic layers, and Ta outermost on both sides before its top was covered. The lowest 3 are held at the bulk's places. Its cell has 108 atoms. θ-TaN has the structure of WC, and isn't the usual hexagonal phase, ε. Barrier films are mostly cubic or amorphous. The full, ordered layer is an idealised ending.", "method": "Plane-wave PAW DFT, with a dipole correction, a 3×3 k-mesh and 0.15 eV of Gaussian smearing, from which the energies are extrapolated to none. PBEsol (cutoff 510 eV) chose the structures. r²SCAN+rVV10 (510 eV) and RPBE (510 eV) relaxed those again wherever they give a value, with no wider search. All are on r²SCAN+rVV10's lattice. In the DFT code each final energy had a search for lower electronic states with collinear spins, which doesn't try every magnetic order. There is no spin–orbit, zero-point or thermal term, and no vibrations were calculated. The free atom is in each method's lowest state, which needn't be the real atom's.", "search": "The learned potentials PET-MAD-S v1.6.0 and PET-OMat-S v1.0.0 (with D3) and a third one relaxed 582 random, grown and altered starts, some of them as deep as the lone adatom, and any that split or came within 4.3 Å of its periodic image was dropped. PBEsol at 450 eV on a 2×2 k-mesh shifted off Γ began to relax 18 of their low structures, and went on with 7, of which 3 had the full settings. A potential also chose some of the relaxations' steps, but every structure here ends on DFT's own forces (at most 0.06 eV/Å, or 0.08 in the other relaxed methods).", "definitions": "A cluster is heaped if an atom sits on top of others, or stands over 1.2 Å above one and clearly further from the slab, so an upright one counts. Any other is called flat, and can be tilted, puckered or even three-dimensional. Either may be a saddle. One under which a bond of the slab has parted counts apart, as reacted. Reactions, alloying and defects weren't searched for. But for their difference, the energies are of the lower of flat and heaped, and a positive binding is a gain.", "known_errors": "This method missed our own marks against measurements. In r²SCAN+rVV10, dimers' binding on metals had a median error of 47% (0.09 eV; always guessing the measured median gives 34%), too strong in 6 of 14, with the right sign in 10 of 11 changes over 0.1 eV. Lone atoms' binding, nearly all on metals, had a median error of 26% (0.53 eV; always guessing the measured median gives 15%), too strong in 21 of 26, with the right sign in 48 of 62 changes over 0.1 eV. Whether the flat cluster of six is the lower gave the observed wetting in 50 of 59 pairs, and wrongly said 'wets' in 9 and 'does not wet' in 0, while guessing that metals alone are wetted gets 50. No nitride, silica or passivated face was among these. A search of twice the effort from another seed, on 25 random pairs of this sort, ended over 0.1 eV lower for 8 of 129 structures and as much higher for 1 (by at most 1.2 eV, or 11% of that one's binding against free atoms). It found 6 forms that the first hadn't, and missed 3. With a denser mesh (and a metal one layer thicker) or a wider sheet, the binding per atom of 12 clusters of four against free atoms moved by at most 0.09 eV (2%). Heaped less flat moved by at most 0.11 eV (10% of its mean size), but for one case whose new search missed the lowest heap, by 2.0 eV.", "doubts": ["Some of these results are doubtful; see the notes after them."], "energies_eV": {"binding per atom, against lone adatoms": {"PBEsol": 1.35, "r²SCAN+rVV10": 1.34}, "binding of the last atom, against a lone adatom": {"PBEsol": 1.83, "r²SCAN+rVV10": 2.08}, "energy per atom over the bulk metal": {"PBEsol": 3.36, "r²SCAN+rVV10": 3.36}, "binding per atom, against free atoms": {"PBEsol": 5.43, "r²SCAN+rVV10": 4.6}, "binding against two clusters, of 3 and 2 atoms": {"PBEsol": 1.4, "r²SCAN+rVV10": 1.47}}, "agreement_on_the_sign": {"binding per atom, against lone adatoms": "all 2 methods agree"}, "changes_of_form": ["In RPBE the heaped cluster reacted with the surface."], "forms_not_found": {"flat": "Of the flat structures that PBEsol followed, 2 became heaped."}, "reacted_over_the_lowest_intact_in_PBEsol_eV": -4.44, "structures_in_PBEsol": {"surface_cell_ang": [[10.15, 0.0], [-5.07, 8.79]], "heaped": {"shape": "three-dimensional", "raised_atoms": 3, "distances_between_neighbours_ang": [2.26, 2.26, 2.29, 2.29, 2.55, 2.73, 2.73, 2.81], "each_atom's_nearest_in_the_slab_ang": ["N 2.04, N 2.06, N 2.14", "H 3.46", "N 2.04, N 2.06, N 2.13", "H 3.46", "H 2.72, H 2.73"], "heights_over_the_clean_slab's_highest_atom_but_H_ang": [1.18, 3.47, 1.18, 3.47, 2.92], "largest_move_of_a_slab_atom_but_H_ang": 0.79, "bader_charge_e": 1.21, "atoms'_Hirshfeld_moments_muB": [0.0, -0.6, 0.0, -0.6, -0.6], "moment_of_the_cell_muB": -2.1, "work_function_eV": 3.61, "binding_within_the_cluster_lifted_off_and_frozen_eV": 20.78, "binding_of_that_frozen_cluster_to_the_slab_eV": 6.35, "distance_to_its_periodic_image_ang": 7.8, "atoms_from_its_middle_ang": ["Re -0.33 1.27 -1.26", "Re -0.34 -1.41 1.02", "Re -0.33 -1.27 -1.26", "Re -0.34 1.41 1.02", "Re 1.34 0.00 0.48"], "nearest_slab_atoms_ang": ["N 1.38 -1.51 -2.34", "N 1.38 1.51 -2.34", "N -1.81 0.00 -1.92", "N -1.22 -2.91 -2.30", "N -1.22 2.91 -2.30", "H 2.13 -1.56 -1.61", "H 2.13 1.56 -1.61", "H -1.49 3.49 -1.49", "H -1.49 -3.49 -1.49", "H -2.66 0.00 -1.34", "Ta 0.60 0.00 -3.68", "Ta -2.10 -1.46 -3.62", "Ta -2.10 1.46 -3.62", "Ta 0.47 -2.93 -3.64", "Ta 0.47 2.93 -3.64", "H 3.89 0.00 -1.41"]}, "reacted": {"shape": "three-dimensional", "distances_between_neighbours_ang": [2.38, 2.4, 2.42, 2.44, 2.5, 2.52, 2.58], "each_atom's_nearest_in_the_slab_ang": ["N 2.00, N 2.05, N 2.11", "H 1.70, H 1.90, N 1.90, N 2.13", "H 1.78, H 1.84, N 2.14", "H 1.89, H 1.98", "H 1.81, N 1.89, N 2.09, N 2.11"], "heights_over_the_clean_slab's_highest_atom_but_H_ang": [0.97, 1.5, 2.12, 3.02, 1.06], "slab_bonds_parted": {"H–N": 4, "N–Ta": 1}, "largest_move_of_a_slab_atom_but_H_ang": 0.8, "bader_charge_e": 3.58, "atoms'_Hirshfeld_moments_muB": [0.0, 0.0, 0.0, 0.0, 0.0], "moment_of_the_cell_muB": 0.0, "work_function_eV": 3.8, "distance_to_its_periodic_image_ang": 6.0, "atoms_from_its_middle_ang": ["Re 0.19 0.75 -0.76", "Re -2.20 1.27 -0.23", "Re -1.27 -0.83 0.38", "Re 0.95 -0.51 1.28", "Re 2.33 -0.69 -0.68"], "nearest_slab_atoms_ang": ["H -2.63 2.31 1.04", "H -0.75 -1.17 2.05", "H 2.83 -0.61 1.06", "H -2.96 -0.18 0.72", "N 1.69 -2.13 -1.71", "N -3.33 0.86 -1.70", "N -0.87 -0.65 -1.71", "N 2.11 1.34 -1.19", "N 4.23 -0.57 -1.53", "N -0.93 2.36 -1.55", "H 4.96 -0.62 -0.79", "H 2.51 2.01 -0.52", "H -3.42 -2.05 -0.68", "Ta 0.83 -0.67 -3.02", "Ta 0.91 2.37 -2.90", "Ta -1.65 0.86 -2.99", "Ta 3.44 -2.04 -2.93", "H -3.32 3.91 -0.70", "Ta 3.45 0.93 -2.88", "H -0.72 -3.55 -0.71", "N -3.33 3.82 -1.71", "N -3.36 -2.04 -1.71"]}}, "lone_adatom": {"binding_against_the_free_atom_eV": {"PBEsol": 4.07, "r²SCAN+rVV10": 3.25, "RPBE": 2.28}, "in_PBEsol": {"each_atom's_nearest_in_the_slab_ang": ["N 1.94, N 1.94, N 1.94"], "heights_over_the_clean_slab's_highest_atom_but_H_ang": [0.67], "largest_move_of_a_slab_atom_but_H_ang": 0.38, "bader_charge_e": 0.58, "atoms'_Hirshfeld_moments_muB": [0.0], "moment_of_the_cell_muB": 0.0, "work_function_eV": 2.55}}, "free_atom's_unpaired_electrons": {"PBEsol": 5.0, "r²SCAN+rVV10": 5.0, "RPBE": 5.0}, "bulk_metal_cohesive_energy_eV": {"PBEsol": 8.79, "r²SCAN+rVV10": 7.96, "RPBE": 7.05}, "clean_slab_in_PBEsol": {"work_function_eV": 2.85}, "other_runs": "Those of the lone adatom, the clean slab and the other references are in this pair's record of two atoms, and each smaller cluster's in its own.", "notes_on_the_results": {"doubts": ["With 1, 2, 3, 4 and 5 Re a reacted structure lies lower in PBEsol, so the intact ones that the energies use are only metastable.", "The program questioned the state or energy of the lone adatom in r²SCAN+rVV10 (unconfirmed_state), the flat cluster of 4 in r²SCAN+rVV10 (lower_energy_magnetic_state) and the clean slab in r²SCAN+rVV10 (lower_energy_magnetic_state).", "The clean slab is magnetic in r²SCAN+rVV10, which may be an artefact, and the energies there include whatever of that magnetism the metal quenches."]}, "run_times": ["relaxations with a learned potential, and not DFT, 4 runs (113 atoms): 1 to 37 s each on one shared H100.", "search for a cluster's structures on the learned potential PET-MAD-S v1.6.0 (113 atoms): 974 s on 8 vCPUs (AMD EPYC).", "search for a cluster's structures on the learned potential PET-OMat-S v1.0.0 (113 atoms): 829 s on 8 vCPUs (AMD EPYC).", "PBEsol points of a first look at a cluster (first steps chosen on PET-MAD-S v1.6.0, corrected to them), in the DFT code, 5 runs (113 atoms): 24 to 33 s each on one H100.", "PBEsol points of a first look at a cluster (first steps chosen on PET-OMat-S v1.0.0, corrected to them), in the DFT code, 7 runs (113 atoms): 21 to 27 s each on one H100.", "PBEsol points of a first look at a cluster, in the DFT code, 6 runs (113 atoms): 14 to 15 s each on one H100.", "PBEsol points that relax a cluster (first steps chosen on PET-MAD-S v1.6.0, corrected to them), in the DFT code, 2 runs (113 atoms): 29 to 84 s each on one H100.", "PBEsol points that relax a cluster (first steps chosen on PET-OMat-S v1.0.0, corrected to them), in the DFT code, 3 runs (113 atoms): 76 to 90 s each on one H100.", "PBEsol points that relax a cluster, with the search for lower states, in the DFT code, 2 runs (113 atoms): 39 to 68 s each on one H100.", "search for a cluster's structures at the lone adatom's depth, on the learned potential PET-MAD-S v1.6.0, 2 runs (113 atoms): 301 to 323 s each on 16 vCPUs (AMD EPYC).", "search for a cluster's structures at the lone adatom's depth, on the learned potential PET-OMat-S v1.0.0, 2 runs (113 atoms): 220 to 261 s each on 16 vCPUs (AMD EPYC, Intel Xeon).", "PBEsol points that relax a cluster, with the search for lower states (first steps chosen on PET-OMat-S v1.0.0, corrected to them), in the DFT code (113 atoms): 83 s on one H100.", "r²SCAN+rVV10 points that relax a cluster, with the search for lower states, in the DFT code (113 atoms): 158 s on one H100.", "RPBE points that relax a cluster, with the search for lower states, in the DFT code (113 atoms): 118 s on one H100.", "PBEsol single points of a cluster lifted off its slab, with the search for lower states, in the DFT code (5 atoms): 13 s on one H100."]}